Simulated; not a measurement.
{"material": "P6/mmm SrAg₅(0001) on F-43m GaAs(110)", "family": "metals on semiconductors and insulators", "design": {"substrate": "GaAs", "film": "SrAg5", "fit": 1}, "method": "One abrupt interface between two stoichiometric slabs in vacuum, at 0 K, with the film strained to the substrate. Indices are on the axes of each space group's standard setting. Each crystal was relaxed beforehand in r²SCAN+rVV10 in VASP. The learned potential PET-MAD ranked its faces and endings, and with D3 chose the arrangement, and but for magnetic metals and some other magnets set the film's thinning and inner displacements and each slab's far face, which DFT holds as they are. r²SCAN+rVV10 in our DFT code (PAW, 480 eV, dipole correction) relaxed up to 6 Å on each side of the interface, and the same atoms of each slab alone, for up to three pairs of endings. The values are those of the pair with the highest work of separation less the cost of its two cuts, which is the potential's less what the bare slabs gain in DFT. Band edges are those of the unstrained bulk crystals in HSE06, plus any spin–orbit shift from r²SCAN in VASP, lined up by the atoms' potentials in each slab's middle, and followed to the interface along any field there.", "check_against_measurements": {"summary": "The barriers were compared with published measurements on 249 pairs, whatever face was measured and with a pair's two barriers related by its measured gap, and were 0.45 eV off for electrons and 0.53 for holes (root mean square), with the largest misses on wide gaps. Their differences between two substrates under one metal beat predicting none, though for electrons only narrowly without the gaps of over 5 eV, but those between two metals on one substrate didn't: they were 0.44 eV off against 0.38, though 70% of those measured at 0.2 eV or more had the right sign. The works were compared with those of 62 pairs, mostly from liquid drops on ceramics or glass and then raised by 28% (the median by which the solid metals' calculated surface energies exceed their liquids' measured surface tensions), and were 0.76 J/m² too high on average, most of all on nitrides, SiC and diamond, and their differences were worse than predicting none (1.04 against 0.54 J/m²). The dipole is unchecked. Where two metals' barriers were calculated to differ by 0.65 eV or more, the measured difference was typically a third of that, so a ranking of metals is the calculation's, and may not hold in real contacts. The 25 electron barriers that were calculated at 0.6 eV or less, with 1.5 eV or more for holes, were 0.5 eV too low on average. About a fifth of the library was added after this comparison: most of its magnets, ordered alloys and semimetals, every crystal of over 24 atoms, and those with Pr, Nd or a noble gas. Eleven electron barriers with those metals, seven of them Cr's, were then 0.77 eV off, or 0.43 without Cr on BN, which was 2.2 eV too low. Three more were stopped unfinished.", "properties": {"electron barrier": {"bar": "missed, with an error in a change of substrate of 0.63 eV, against a bar of 0.40 and 1.31 for predicting no change", "least_change_taken_as_resolved": "0.65 eV"}, "hole barrier": {"bar": "missed, with an error in a change of substrate of 0.80 eV, against a bar of 0.40 and 1.71 for predicting no change", "least_change_taken_as_resolved": "0.8 eV"}}, "failed": {"a barrier's change between two metals on one substrate": "an error of 0.44 eV, against a bar of 0.40 and 0.38 for predicting no change", "work of separation": "an error in a change of 1.04 J/m², against a bar of 0.45 and 0.54 for predicting no change"}}, "known_limit": "Against measurements of liquid metals on crystals with a gap, this method's works of separation did worse than predicting no change. They are those of ideal, clean faces, and can be many times the measured ones, above all on diamond, SiC and nitrides. Our DFT code often warns that a k-mesh, which is shifted off Γ, lacks the crystal's symmetry. For 107 bulk crystals with that warning, the HSE06 gaps were within 0.1 eV of VASP's. Its effect on the slabs is untested.", "warnings": ["Nothing tests how far the two crystals would react in time, or whether this interface could be grown. Other faces, endings or oxygen contents can give very different values."], "substrate": {"formula": "GaAs", "space_group": "F-43m", "lattice_lengths_A": [5.65, 5.65, 5.65], "face": "(110)", "cells_in_the_ending": 1, "outer_planes_before_relaxing": "GaAs, GaAs at 2.0 Å", "on_the_relaxed_bare_face": "each element's outermost atom lies at a depth of 0.0 Å for As and 0.7 Å for Ga", "hse06_gap_eV": 1.31, "r2scan_rvv10_gap_without_spin_orbit_coupling_eV": 1.02, "spin_orbit_coupling_included": true, "bare_ionisation_energy_eV": 5.17, "bare_electron_affinity_eV": 3.86}, "film": {"formula": "SrAg5", "space_group": "P6/mmm", "lattice_lengths_A": [5.697, 5.697, 4.548], "face": "(0001)", "cells_in_the_ending": 1, "outer_planes_before_relaxing": "SrAg₂, Ag₃ at 2.3 Å", "on_the_relaxed_bare_face": "each element's outermost atom lies at a depth of 0.0 Å for Ag and 0.3 Å for Sr", "note": "The lattice lengths are the unstrained crystal's, and the bare levels the strained film's.", "bare_work_function_eV": 3.7}, "fit": "4 cells of SrAg₅(0001) on 5 of GaAs(110), with [11-20] along [001], in 112.9 Å² and 192 atoms; the film is strained by +1.2% and −0.8% in the plane and +0.0% along its normal", "values": {"electron_barrier_eV": 0.83, "hole_barrier_eV": 0.48, "work_of_separation_J_per_m2": 1.27, "shortest_distance_across_A": 2.52, "interface_dipole_eV": -0.99}, "standard_errors": {}, "definitions": {"electron_barrier_eV": "The substrate's conduction edge less the Fermi level.", "hole_barrier_eV": "The Fermi level less the substrate's valence edge.", "work_of_separation_J_per_m2": "The energy to part the interface into two relaxed slabs, with the film still strained.", "shortest_distance_across_A": "The shortest distance between an atom of the substrate and one of the film.", "interface_dipole_eV": "How far joining raises the film's levels against the substrate's, from where a common vacuum level puts them."}, "search": ["the learned potential PET-MAD, with D3's dispersion, relaxed 32 placings of 2 pairs of endings, and has a work of separation of 1.29 J/m² for this one", "GaAs ends, before relaxing and in one cell of its face, in GaAs, GaAs at 2.0 Å", "SrAg₅ ends, before relaxing and in one cell of its face, in SrAg₂, Ag₃ at 2.3 Å"], "other_endings": ["in the same DFT with SrAg₅ ending in Ag₃, SrAg₂ at 2.3 Å, which ranks 0.21 J/m² behind: electron barrier 0.80 eV, hole barrier 0.51 eV, dipole −0.48 eV and work of separation 1.05 J/m², with a bare work function of 4.18 eV for SrAg₅ and Ag–As nearest across (its joined cell's furthest atom, of Sr, moved 0.32 Å)"], "bonding": "shortest distance across 2.52 Å (Ag–Ga, the film's atom first); contacts within 1.17 times their covalent radii and 0.7 Å of both atoms' shortest: Ag–Ga 8.0 per nm² at 2.52–3.07 Å, Ag–As 7.1 per nm² at 2.70–2.92 Å, Sr–As 4.4 per nm² at 3.01–3.25 Å, Sr–Ga 1.8 per nm² at 3.10–3.13 Å", "structure": {"cell_A": [[0.0, 5.65, 0.0], [-19.975, 0.0, 0.0], [0.0, 0.0, 50.4]], "symbols": "Ga As Ga As Ga As Ga As Ga As Ga As Ga As Ga As Ga As Ga As Ga As Ga As Ga As Ga As Ga As Ga As Ga As Ga As Ga As Ga As Ga As Ga As Ga As Ga As Ga As Ga As Ga As Ga As Ga As Ga As Ga As Ga As Ga As Ga As Ga As Ga As Ga As Ga As Ga As Ga As Ga As Ga As Ga As Ga As Ga As Ga As Ga As Ga As Ga As Ga As Ga As Ga As Ga As Ga As Ga As Ga As Ga As Ga As Ga As Ga As Ag Ag Ag Sr Ag Ag Ag Ag Ag Sr Ag Ag Ag Ag Ag Sr Ag Ag Ag Ag Ag Sr Ag Ag Ag Ag Ag Sr Ag Ag Ag Ag Ag Sr Ag Ag Ag Ag Ag Sr Ag Ag Ag Ag Ag Sr Ag Ag Ag Ag Ag Sr Ag Ag Ag Ag Ag Sr Ag Ag Ag Ag Ag Sr Ag Ag Ag Ag Ag Sr Ag Ag", "substrate_atoms": 120, "positions_from_the_learned_potential_A": [[-13.99, 2.42, 7.99], [-15.99, 1.23, 7.33], [-15.98, 0.01, 9.48], [-13.98, 4.25, 9.58], [-13.98, 2.81, 11.58], [-15.98, 1.39, 11.54], [-15.98, 0.0, 13.56], [-13.98, 4.24, 13.56], [-13.98, 2.82, 15.56], [-15.98, 1.41, 15.56], [-15.98, 0.0, 17.55], [-13.98, 4.24, 17.55], [-13.98, 2.82, 19.55], [-15.98, 1.41, 19.55], [-15.98, 0.0, 21.55], [-13.98, 4.24, 21.55], [-13.98, 2.82, 23.55], [-15.98, 1.41, 23.55], [-15.98, 5.63, 25.54], [-13.99, 4.21, 25.55], [-13.97, 2.72, 27.49], [-15.97, 1.28, 27.62], [-15.96, 5.29, 29.5], [-13.83, 3.92, 29.6], [-9.99, 2.42, 7.99], [-11.99, 1.23, 7.33], [-11.99, 0.01, 9.48], [-9.99, 4.25, 9.58], [-9.99, 2.81, 11.58], [-11.99, 1.39, 11.54], [-11.98, 0.0, 13.56], [-9.99, 4.24, 13.56], [-9.99, 2.82, 15.56], [-11.98, 1.41, 15.56], [-11.98, 0.0, 17.55], [-9.99, 4.24, 17.55], [-9.99, 2.82, 19.55], [-11.98, 1.41, 19.55], [-11.98, 0.0, 21.55], [-9.99, 4.24, 21.55], [-9.99, 2.82, 23.55], [-11.98, 1.41, 23.55], [-11.99, 5.62, 25.51], [-9.98, 4.26, 25.53], [-10.04, 2.87, 27.53], [-11.97, 1.35, 27.5], [-12.08, 0.1, 29.59], [-10.04, 4.11, 29.63], [-6.0, 2.42, 7.99], [-8.0, 1.23, 7.33], [-7.99, 0.01, 9.48], [-6.0, 4.25, 9.58], [-5.99, 2.81, 11.58], [-7.99, 1.39, 11.54], [-7.99, 0.0, 13.56], [-5.99, 4.24, 13.56], [-5.99, 2.82, 15.56], [-7.99, 1.41, 15.56], [-7.99, 0.0, 17.55], [-5.99, 4.24, 17.55], [-5.99, 2.82, 19.55], [-7.99, 1.41, 19.55], [-7.99, 0.0, 21.55], [-5.99, 4.24, 21.55], [-5.99, 2.82, 23.55], [-7.99, 1.41, 23.55], [-7.98, 0.04, 25.56], [-5.99, 4.26, 25.57], [-6.0, 2.95, 27.65], [-8.01, 1.52, 27.54], [-8.23, 0.17, 29.52], [-5.98, 4.47, 29.66], [-2.0, 2.42, 7.99], [-4.0, 1.23, 7.33], [-4.0, 0.01, 9.48], [-2.0, 4.25, 9.58], [-2.0, 2.81, 11.58], [-4.0, 1.39, 11.54], [-3.99, 0.0, 13.56], [-2.0, 4.24, 13.56], [-2.0, 2.82, 15.56], [-3.99, 1.41, 15.56], [-3.99, 0.0, 17.55], [-2.0, 4.24, 17.55], [-2.0, 2.82, 19.55], [-3.99, 1.41, 19.55], [-3.99, 0.0, 21.55], [-2.0, 4.24, 21.55], [-2.0, 2.82, 23.55], [-3.99, 1.41, 23.55], [-4.0, 0.03, 25.55], [-2.0, 4.26, 25.53], [-1.93, 2.88, 27.53], [-3.97, 1.53, 27.52], [-3.76, 0.15, 29.47], [-1.94, 4.12, 29.62], [-17.98, 2.42, 7.99], [-0.01, 1.23, 7.33], [-0.0, 0.01, 9.48], [-17.98, 4.25, 9.58], [-17.98, 2.81, 11.58], [-0.0, 1.39, 11.54], [-19.97, 0.0, 13.56], [-17.98, 4.24, 13.56], [-17.98, 2.82, 15.56], [0.0, 1.41, 15.56], [0.0, 0.0, 17.55], [-17.98, 4.24, 17.55], [-17.98, 2.82, 19.55], [-19.97, 1.41, 19.55], [0.0, 0.0, 21.55], [-17.98, 4.24, 21.55], [-17.98, 2.82, 23.55], [0.0, 1.41, 23.55], [-19.96, 5.61, 25.5], [-17.96, 4.2, 25.56], [-17.96, 2.73, 27.51], [-19.97, 1.36, 27.49], [-19.89, 0.13, 29.58], [-18.12, 3.94, 29.63], [-3.41, 0.83, 43.07], [-0.91, 2.24, 43.05], [-3.41, 3.65, 43.07], [-5.9, 2.24, 40.94], [-2.57, 2.24, 40.82], [-4.23, 5.06, 40.82], [-3.4, 0.82, 38.56], [-0.9, 2.24, 38.56], [-3.4, 3.65, 38.56], [-5.9, 2.22, 36.36], [-2.55, 2.23, 36.28], [-4.2, 5.05, 36.29], [-3.4, 0.8, 34.01], [-0.91, 2.18, 33.98], [-3.44, 3.56, 34.01], [-5.9, 2.15, 31.81], [-2.61, 2.04, 31.46], [-4.22, 5.02, 31.81], [-18.39, 3.65, 43.07], [-15.89, 5.07, 43.05], [-18.39, 0.83, 43.07], [-0.9, 5.06, 40.94], [-17.55, 5.07, 40.82], [-19.21, 2.24, 40.82], [-18.38, 3.65, 38.56], [-15.88, 5.06, 38.56], [-18.38, 0.82, 38.56], [-0.9, 5.08, 36.47], [-17.58, 5.04, 36.28], [-19.22, 2.28, 36.27], [-18.35, 3.64, 33.91], [-15.89, 5.12, 34.05], [-18.39, 0.87, 34.04], [-0.91, 4.91, 32.36], [-17.42, 5.48, 31.73], [-19.37, 1.97, 31.47], [-13.39, 0.83, 43.07], [-10.9, 2.24, 43.05], [-13.4, 3.65, 43.07], [-15.88, 2.24, 40.94], [-12.56, 2.24, 40.82], [-14.21, 5.06, 40.82], [-13.39, 0.82, 38.56], [-10.89, 2.24, 38.56], [-13.39, 3.65, 38.56], [-15.89, 2.24, 36.32], [-12.56, 2.27, 36.27], [-14.19, 5.05, 36.27], [-13.41, 0.89, 34.03], [-10.9, 2.23, 33.97], [-13.42, 3.66, 33.89], [-15.92, 2.63, 31.65], [-12.48, 2.02, 31.47], [-14.37, 5.49, 31.71], [-8.4, 3.65, 43.07], [-5.9, 5.07, 43.05], [-8.4, 0.83, 43.07], [-10.89, 5.06, 40.94], [-7.57, 5.07, 40.82], [-9.22, 2.24, 40.82], [-8.39, 3.65, 38.56], [-5.9, 5.06, 38.56], [-8.4, 0.82, 38.56], [-10.9, 5.07, 36.47], [-7.6, 5.06, 36.29], [-9.24, 2.23, 36.28], [-8.38, 3.58, 34.01], [-5.9, 5.0, 34.08], [-8.4, 0.82, 34.01], [-10.89, 4.99, 32.37], [-7.58, 5.03, 31.82], [-9.21, 2.09, 31.47]], "relaxed_positions_A": [[-13.99, 2.42, 7.99], [-15.99, 1.23, 7.33], [-15.98, 0.01, 9.48], [-13.98, 4.25, 9.58], [-13.98, 2.81, 11.58], [-15.98, 1.39, 11.54], [-15.98, 0.0, 13.56], [-13.98, 4.24, 13.56], [-13.98, 2.82, 15.56], [-15.98, 1.41, 15.56], [-15.98, 0.0, 17.55], [-13.98, 4.24, 17.55], [-13.98, 2.82, 19.55], [-15.98, 1.41, 19.55], [-15.98, 0.0, 21.55], [-13.98, 4.24, 21.55], [-13.98, 2.82, 23.55], [-15.98, 1.41, 23.55], [-15.98, 5.62, 25.54], [-13.99, 4.2, 25.55], [-13.97, 2.69, 27.48], [-15.97, 1.27, 27.62], [-15.96, 5.28, 29.52], [-13.83, 3.89, 29.6], [-9.99, 2.42, 7.99], [-11.99, 1.23, 7.33], [-11.99, 0.01, 9.48], [-9.99, 4.25, 9.58], [-9.99, 2.81, 11.58], [-11.99, 1.39, 11.54], [-11.98, 0.0, 13.56], [-9.99, 4.24, 13.56], [-9.99, 2.82, 15.56], [-11.98, 1.41, 15.56], [-11.98, 0.0, 17.55], [-9.99, 4.24, 17.55], [-9.99, 2.82, 19.55], [-11.98, 1.41, 19.55], [-11.98, 0.0, 21.55], [-9.99, 4.24, 21.55], [-9.99, 2.82, 23.55], [-11.98, 1.41, 23.55], [-11.98, 5.61, 25.51], [-9.97, 4.25, 25.53], [-10.04, 2.87, 27.54], [-11.96, 1.34, 27.5], [-12.12, 0.09, 29.6], [-10.03, 4.12, 29.64], [-6.0, 2.42, 7.99], [-8.0, 1.23, 7.33], [-7.99, 0.01, 9.48], [-6.0, 4.25, 9.58], [-5.99, 2.81, 11.58], [-7.99, 1.39, 11.54], [-7.99, 0.0, 13.56], [-5.99, 4.24, 13.56], [-5.99, 2.82, 15.56], [-7.99, 1.41, 15.56], [-7.99, 0.0, 17.55], [-5.99, 4.24, 17.55], [-5.99, 2.82, 19.55], [-7.99, 1.41, 19.55], [-7.99, 0.0, 21.55], [-5.99, 4.24, 21.55], [-5.99, 2.82, 23.55], [-7.99, 1.41, 23.55], [-7.98, 0.04, 25.57], [-5.99, 4.26, 25.57], [-5.99, 2.97, 27.66], [-8.0, 1.52, 27.53], [-8.24, 0.23, 29.56], [-5.97, 4.51, 29.65], [-2.0, 2.42, 7.99], [-4.0, 1.23, 7.33], [-4.0, 0.01, 9.48], [-2.0, 4.25, 9.58], [-2.0, 2.81, 11.58], [-4.0, 1.39, 11.54], [-3.99, 0.0, 13.56], [-2.0, 4.24, 13.56], [-2.0, 2.82, 15.56], [-3.99, 1.41, 15.56], [-3.99, 0.0, 17.55], [-2.0, 4.24, 17.55], [-2.0, 2.82, 19.55], [-3.99, 1.41, 19.55], [-3.99, 0.0, 21.55], [-2.0, 4.24, 21.55], [-2.0, 2.82, 23.55], [-3.99, 1.41, 23.55], [-4.0, 0.04, 25.57], [-2.0, 4.25, 25.53], [-1.93, 2.87, 27.54], [-3.97, 1.54, 27.52], [-3.73, 0.21, 29.52], [-1.94, 4.13, 29.63], [-17.98, 2.42, 7.99], [-0.01, 1.23, 7.33], [-0.0, 0.01, 9.48], [-17.98, 4.25, 9.58], [-17.98, 2.81, 11.58], [-0.0, 1.39, 11.54], [-19.97, 0.0, 13.56], [-17.98, 4.24, 13.56], [-17.98, 2.82, 15.56], [0.0, 1.41, 15.56], [0.0, 0.0, 17.55], [-17.98, 4.24, 17.55], [-17.98, 2.82, 19.55], [-19.97, 1.41, 19.55], [0.0, 0.0, 21.55], [-17.98, 4.24, 21.55], [-17.98, 2.82, 23.55], [0.0, 1.41, 23.55], [-19.97, 5.61, 25.51], [-17.96, 4.2, 25.55], [-17.97, 2.71, 27.51], [-19.98, 1.35, 27.49], [-19.84, 0.11, 29.59], [-18.11, 3.9, 29.63], [-3.42, 0.83, 43.06], [-0.92, 2.24, 43.04], [-3.42, 3.65, 43.06], [-5.9, 2.24, 40.93], [-2.58, 2.25, 40.81], [-4.23, 5.07, 40.81], [-3.41, 0.83, 38.55], [-0.91, 2.24, 38.55], [-3.41, 3.65, 38.55], [-5.91, 2.22, 36.33], [-2.57, 2.22, 36.27], [-4.2, 5.05, 36.28], [-3.41, 0.8, 34.0], [-0.91, 2.21, 33.98], [-3.45, 3.55, 34.01], [-5.92, 2.1, 31.73], [-2.63, 2.09, 31.45], [-4.23, 4.99, 31.83], [-18.4, 3.66, 43.06], [-15.9, 5.07, 43.04], [-18.4, 0.83, 43.06], [-0.91, 5.07, 40.93], [-17.56, 5.07, 40.81], [-19.21, 2.24, 40.81], [-18.39, 3.65, 38.55], [-15.89, 5.07, 38.55], [-18.39, 0.83, 38.55], [-0.91, 5.07, 36.47], [-17.58, 5.05, 36.26], [-19.22, 2.28, 36.27], [-18.37, 3.67, 33.91], [-15.89, 5.14, 34.02], [-18.4, 0.89, 34.04], [-0.95, 4.97, 32.38], [-17.45, 5.49, 31.73], [-19.35, 2.02, 31.45], [-13.4, 0.83, 43.06], [-10.9, 2.24, 43.04], [-13.4, 3.65, 43.06], [-15.89, 2.24, 40.93], [-12.57, 2.25, 40.81], [-14.22, 5.07, 40.81], [-13.39, 0.83, 38.55], [-10.9, 2.24, 38.55], [-13.4, 3.65, 38.55], [-15.89, 2.25, 36.29], [-12.57, 2.29, 36.26], [-14.2, 5.05, 36.25], [-13.4, 0.91, 34.03], [-10.91, 2.24, 33.98], [-13.42, 3.68, 33.89], [-15.92, 2.63, 31.67], [-12.5, 2.06, 31.45], [-14.34, 5.5, 31.71], [-8.41, 3.66, 43.06], [-5.91, 5.07, 43.04], [-8.41, 0.83, 43.06], [-10.9, 5.07, 40.93], [-7.57, 5.07, 40.81], [-9.23, 2.24, 40.81], [-8.4, 3.65, 38.55], [-5.91, 5.07, 38.55], [-8.4, 0.83, 38.55], [-10.9, 5.08, 36.48], [-7.6, 5.05, 36.28], [-9.25, 2.23, 36.27], [-8.38, 3.57, 34.02], [-5.91, 4.99, 34.07], [-8.4, 0.82, 34.0], [-10.87, 5.03, 32.38], [-7.59, 4.99, 31.83], [-9.21, 2.13, 31.46]], "largest_force_eV_per_A": 0.035}, "run_times": ["structure search with the learned potential PET-MAD and D3 (192 atoms): 336 s on 16 vCPUs (AMD EPYC).", "r²SCAN+rVV10 potentials and edges of a bulk crystal in our DFT code (2 atoms): 9 s on 16 vCPUs (Intel Xeon).", "HSE06 band edges of a bulk crystal in our DFT code (2 atoms): 11 s on 16 vCPUs (Intel Xeon).", "r²SCAN+rVV10 relaxation of a slab in our DFT code, 5 runs (72 to 192 atoms): 58 to 1,621 s each on 16 vCPUs (AMD EPYC).", "r²SCAN+rVV10 single point of a slab in our DFT code, 2 runs (192 atoms): 306 to 385 s each on 60 vCPUs (AMD EPYC, Intel Xeon).", "r²SCAN+rVV10 single point of a slab in our DFT code, 3 runs (72 to 120 atoms): 75 to 208 s each on 16 vCPUs (AMD EPYC, Intel Xeon)."]}